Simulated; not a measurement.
{"formula": "BaSiB2Se6", "space_group": "P1", "property": "infrared spectrum", "method": {"name": "r²SCAN, from the harmonic vibrations at Γ and the Born charges", "program": "dft", "known_error": "In our tests of r²SCAN on 200 measured infrared and Raman lines of 41 crystals, half of the frequencies were within 1.6% and nine in ten within 7%, soft ones worst, but no intensity was compared with a measurement."}, "notes": ["By symmetry, the optical modes are 27A, seen in both Raman and infrared spectra.", "Only a few kinds of bond are examined in naming a mode's motion, so it may also stretch others.", "The lines are at their harmonic, transverse frequencies. Stability away from Γ wasn't calculated. Intensities are areas, averaged over directions and for a mole of the formula as it's written. A relative one has the largest as 100. Only the main shares of the kinetic energy are given.", "The remaining notes are on the crystal's structure and ground state.", "The gap in r²SCAN is typically 20 to 30% too narrow, by our tests."], "caution": "Some of these results are doubtful; see the notes after them.", "structure": {"cell": {"a": 6.141, "b": 6.246, "c": 6.328, "alpha": 102.12, "beta": 98.9, "gamma": 100.71}, "sites": [["Ba", "1a", 0, 0, 0], ["Si", "1a", 0.4552, 0.2033, 0.5976], ["B", "1a", 0.1884, 0.609, 0.4348], ["B", "1a", 0.6118, 0.468, 0.195], ["Se", "1a", 0.1268, 0.3177, 0.5481], ["Se", "1a", 0.3087, 0.5653, 0.1497], ["Se", "1a", 0.3971, 0.8675, 0.696], ["Se", "1a", 0.5681, 0.1563, 0.2666], ["Se", "1a", 0.7277, 0.4254, 0.895], ["Se", "1a", 0.8834, 0.7137, 0.3986]], "relaxed_in": "r²SCAN", "starting_structure": "a guess, made by putting other elements into another crystal's structure, and relaxing or resizing it with learned potentials"}, "values": {"infrared_active_lines": 27, "strongest_line_cm-1": 517, "its_intensity_km_per_mol": 482, "total_intensity_km_per_mol": 3076, "highest_polar_longitudinal_frequency_cm-1": 630, "lines": [{"frequency_cm-1": 60, "symmetry": "A", "relative_intensity": 10, "raman_active": true, "kinetic_energy": "Ba 69%, Se 28%"}, {"frequency_cm-1": 67, "symmetry": "A", "relative_intensity": 18, "raman_active": true, "kinetic_energy": "Ba 76%, Se 22%"}, {"frequency_cm-1": 70, "symmetry": "A", "relative_intensity": 11, "raman_active": true, "kinetic_energy": "Ba 68%, Se 29%"}, {"frequency_cm-1": 100, "symmetry": "A", "relative_intensity": 3, "raman_active": true, "kinetic_energy": "Se 93%"}, {"frequency_cm-1": 101, "symmetry": "A", "relative_intensity": 2, "raman_active": true, "kinetic_energy": "Se 94%"}, {"frequency_cm-1": 108, "symmetry": "A", "relative_intensity": 5, "raman_active": true, "kinetic_energy": "Se 89%"}, {"frequency_cm-1": 113, "symmetry": "A", "relative_intensity": 1, "raman_active": true, "kinetic_energy": "Se 96%"}, {"frequency_cm-1": 114, "symmetry": "A", "relative_intensity": 2, "raman_active": true, "kinetic_energy": "Se 95%"}, {"frequency_cm-1": 133, "symmetry": "A", "relative_intensity": 0, "raman_active": true, "kinetic_energy": "Se 90%"}, {"frequency_cm-1": 157, "symmetry": "A", "relative_intensity": 3, "raman_active": true, "kinetic_energy": "Se 95%"}, {"frequency_cm-1": 161, "symmetry": "A", "relative_intensity": 5, "raman_active": true, "kinetic_energy": "Se 90%"}, {"frequency_cm-1": 164, "symmetry": "A", "relative_intensity": 1, "raman_active": true, "kinetic_energy": "Se 94%"}, {"frequency_cm-1": 177, "symmetry": "A", "relative_intensity": 1, "raman_active": true, "kinetic_energy": "Se 92%"}, {"frequency_cm-1": 185, "symmetry": "A", "relative_intensity": 1, "raman_active": true, "kinetic_energy": "Se 95%"}, {"frequency_cm-1": 192, "symmetry": "A", "relative_intensity": 0, "raman_active": true, "kinetic_energy": "Se 97%"}, {"frequency_cm-1": 226, "symmetry": "A", "relative_intensity": 3, "raman_active": true, "kinetic_energy": "Se 99%"}, {"frequency_cm-1": 233, "symmetry": "A", "relative_intensity": 0, "raman_active": true, "kinetic_energy": "Se 100%"}, {"frequency_cm-1": 236, "symmetry": "A", "relative_intensity": 0, "raman_active": true, "kinetic_energy": "Se 99%"}, {"frequency_cm-1": 388, "symmetry": "A", "relative_intensity": 81, "raman_active": true, "kinetic_energy": "Si 79%, Se 18%"}, {"frequency_cm-1": 410, "symmetry": "A", "relative_intensity": 73, "raman_active": true, "kinetic_energy": "Si 79%, Se 17%"}, {"frequency_cm-1": 422, "symmetry": "A", "relative_intensity": 81, "raman_active": true, "kinetic_energy": "Si 69%, Se 18%"}, {"frequency_cm-1": 513, "symmetry": "A", "relative_intensity": 17, "raman_active": true, "kinetic_energy": "B 87%", "motion": "stretches B–Se"}, {"frequency_cm-1": 517, "symmetry": "A", "relative_intensity": 100, "raman_active": true, "kinetic_energy": "B 90%", "motion": "stretches B–Se"}, {"frequency_cm-1": 545, "symmetry": "A", "relative_intensity": 30, "raman_active": true, "kinetic_energy": "B 90%", "motion": "stretches B–Se"}, {"frequency_cm-1": 566, "symmetry": "A", "relative_intensity": 90, "raman_active": true, "kinetic_energy": "B 92%", "motion": "stretches B–Se"}, {"frequency_cm-1": 594, "symmetry": "A", "relative_intensity": 65, "raman_active": true, "kinetic_energy": "B 92%", "motion": "stretches B–Se"}, {"frequency_cm-1": 625, "symmetry": "A", "relative_intensity": 31, "raman_active": true, "kinetic_energy": "B 95%", "motion": "stretches B–Se"}]}, "ground_state": {"method": "r²SCAN", "program": "dft", "energy_above_hull_meV_per_atom": 10, "magnetic_order": "none"}, "notes_on_the_results": {"notes": ["The second strongest line, at 566 cm⁻¹, is 90% as strong as the strongest, so a small error could make them change places.", "The Born charges, as means over directions and each element's atoms, are 3.05 for Ba, 2.56 for Si, 1.67 for B and −1.49 for Se. A line's dipole needn't follow from the mean Born charges, since their principal values run from 1.37 to 2.01 for B and from −2.11 to −1.08 for Se."]}, "run_times": {"this_property": ["r²SCAN DFPT Γ-point phonons, permittivity and Born charges with their ground state (10 atoms, 96 k-points, further k-points of its own for the field's response): 90 s on 16 vCPUs (Intel Xeon)."]}}